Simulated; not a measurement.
{"formula": "Y3GaS", "space_group": "Cmcm", "property": "orbital make-up of the electronic states", "method": {"name": "r²SCAN+rVV10, with Löwdin's projections of the states", "program": "our DFT code", "known_error": "In our tests on 61 crystals, our DFT code and VASP agreed within 0.05 eV on a centre and 1 point on a share nine times in ten, but another choice of orbitals often changes a share by 10 to 60% of itself, and typically moves a centre by 0.1 eV, or by 0.3 for an early metal's d and 0.7 for a metal's p."}, "notes": ["Our DFT code projects the states on free atoms' orbitals, made orthogonal by Löwdin's method, and our own script averages over energy, so counts and shares are approximate.", "A shell's centre is the mean energy of the middle 80% of its filled states, over all its element's atoms, and its marks are the means around their 10% and 90% points. Its count includes its share of the bonds, so a formally empty shell has one too.", "Energies are from the Fermi level, and states are counted down to −17 eV. A shell may have gaps between its marks, so its centre is a mean and needn't be a level. Weight in a distant band can pull a mark far out, and the centre too.", "Densities of states are of both spins, and are converged to about 5%, except beside narrow peaks and in dips. Those at the Fermi level are averaged over about 0.1 eV, so beside a steep edge they take in its tail.", "The rest of the states lies in shells that aren't named, such as most elements' outer s, or in no orbital, as between the atoms. Most metals' empty p shells aren't projected on, so their neighbours' counts and shares take in part of that weight.", "The d shell of Y is wide enough to take in part of the neighbours' states, so its weight in the filled states and at the Fermi level can be too high."], "caution": "The crystal's structure or ground state is in some doubt; see the notes after the results.", "values": {"filled_shells": {"Y 4d": {"electrons_per_atom": 2.0, "centre_eV": -2.09, "lower_mark_eV": -6.9, "upper_mark_eV": -0.3}, "Ga 4s": {"electrons_per_atom": 1.2, "centre_eV": -6.11, "lower_mark_eV": -6.9, "upper_mark_eV": -4.6}, "Ga 4p": {"electrons_per_atom": 2.6, "centre_eV": -1.52, "lower_mark_eV": -2.8, "upper_mark_eV": -0.6}, "S 3p": {"electrons_per_atom": 4.5, "centre_eV": -5.14, "lower_mark_eV": -5.8, "upper_mark_eV": -4.2}}, "states_at_the_fermi_level_per_eV_per_atom": 0.57, "mean_states_per_eV_per_atom_in_ranges_from_the_fermi_level": {"−1.5 to 0 eV": 0.72, "−0.3 to 0 eV": 0.58, "0 to 0.3 eV": 0.69, "0 to 1.5 eV": 0.62}, "shares_at_the_fermi_level_percent": {"Y 4d": 80, "Ga 4p": 10, "S 3p": 1, "Ga 4s": 1, "the rest": 9}, "states_at_the_fermi_level_per_eV_per_atom_of_its_element": {"Y 4d": 0.75, "Ga 4s": 0.022, "Ga 4p": 0.28, "S 3p": 0.029}}, "structure": {"cell": {"a": 3.901, "b": 12.74, "c": 9.992}, "sites": [["Y", "4c", 0, 0.0711, 0.25], ["Y", "8f", 0, 0.3589, 0.0641], ["Ga", "4c", 0, 0.7467, 0.25], ["S", "4a", 0, 0, 0]], "relaxed_in": "r²SCAN+rVV10", "starting_structure": "a guess, made by putting other elements into another crystal's structure, and relaxing or resizing it with learned potentials"}, "ground_state": {"method": "r²SCAN+rVV10", "program": "our DFT code", "energy_above_hull_meV_per_atom": 9, "magnetic_order": "ferromagnetic"}, "notes_on_the_results": {"notes": ["Within 1.5 eV of the Fermi level the density of states, per eV and atom and averaged over about 0.1 eV, is highest (1.05) at −1.35 eV. It stays above half of that from −1.73 to −1.07 eV, which reaches beyond those 1.5 eV. Within 1.5 eV of the Fermi level it is lowest (0.37) at +1.20 eV.", "The remaining notes are on the crystal's structure and ground state.", "DFT often gives a metal weak moments that the real one lacks, so this one's may not be real."]}, "run_times": {"this_property": ["Our DFT code, r²SCAN+rVV10 single point with density of states, 2 runs (10 atoms, 2,268-point k-mesh for the density of states, spin-polarised): 2.0 min (400 k-points) and 2.8 min (1,176 k-points) on 16 vCPUs (AMD EPYC)."]}}